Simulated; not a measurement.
{"subject": "Diffusion of Al's own atoms along the Σ9 (114)[1-10] symmetric tilt boundary of Al (fcc)", "series": ["Solutes and the host's own atoms diffusing along the Σ9 (114)[1-10] symmetric tilt boundary of Al (fcc), in which the moving element changes", "Diffusion of the host's own atoms along grain boundaries of Al (fcc), in which the boundary changes", "Diffusion of the host's own atoms along the Σ9 (114)[1-10] symmetric tilt boundary of metals, in which the host changes"], "method": "Plane-wave PAW r²SCAN, at a cutoff of 300 eV, with no spin–orbit coupling, zero-point energy, tunnelling or entropy. The periodic cell has 240 sites and one defect, 11.3 Å from its images. Its size is fixed, as are the atoms at its second boundary, 14.5 Å away. The perfect crystal's cell has 108 sites, and meshes that are about as dense. A learned potential proposed the defect's forms and the hops between them, some of several atoms at once, within about 4.5 Å of the boundary. An optimiser of ours then relaxed on r²SCAN's forces the forms that might be lowest, and the forms and saddles of the lowest routes, aiming at 0.03 eV/Å, on 3 k-points and with a Gaussian smearing of 0.25 eV. Those runs had no spin. Hops in which atoms pass from site to site in a ring round the cell were left out. Each relaxed hop was traced from end to end, in steps that move no atom by more than about 1 Å, so a short one may have no points but its ends and its top. No frequencies were calculated. Each energy is a single point on 15 k-points, with a search for lower electronic states, extrapolated from a smearing of 0.15 eV. There the program solves a few k-points and interpolates to the rest, and the search's trials take a coarser mesh. The other methods are such single points on r²SCAN's deciding structures, on 15 k-points, scaled to their own volume of Al: PBEsol (300 eV, lengths × 1.0048) and RPBE (300 eV, lengths × 1.0177). Lengths, charges and moments are r²SCAN's. A route is a chain of hops that carries the defect on without end, at least partly along the named direction, and its migration barrier is its highest point over that defect's lowest form. An activation energy adds the cost of forming that defect, with the host's atoms taken from or given to the perfect crystal.", "known_errors": "In random cases without a gap, a second search, twice as hard and on another potential, changed the easiest direction's value by 0.03 eV on average (2% of the mean value), and by over 0.1 eV in 4 of 32, and the other direction's by 0.02 eV on average (1% of the mean value), and by over 0.1 eV in 3 of 32. In tests, mostly of metals' grain boundaries, a new search in a cell of about twice the area changed the easiest direction's value by 0.15 eV on average (8% of the mean value), and by over 0.1 eV in 7 of 12, and the other direction's by 0.13 eV on average (6% of the mean value), and by over 0.1 eV in 3 of 11. One ordered boundary or interface at 0 K isn't a real one, which is more disordered and has many routes.", "lab_check": "This sort missed its lab check, of activation energies in metals. Differences between guests in one metal were off by 0.41 eV, or 148% of their measured size. Differences between metals' self-diffusion were off by 0.50 eV, or 54% of their measured size. Most guests' measurements are of the triple product, which includes segregation, and were compared with the route's top over the guest in the perfect crystal. The median of three of our higher-energy boundaries stood for a polycrystal. Each was taken in its easiest direction, though a real polycrystal needs the harder ones too.", "clean_boundary": {"method": "r²SCAN", "crystal": "fcc", "sigma": 9, "disorientation_deg": 38.94, "energy_J_m2": 0.528, "excess_volume_A": 0.39, "work_of_separation_J_m2": 1.76, "roomiest_hole_radius_A": 2.2, "roomiest_hole_radius_in_the_bulk_A": 2.0, "repeat_in_coincidence_cells": 1, "found_by": "A search of 1,203 trials on interatomic potentials, ranked by the learned PET-MAD, varied the grains' slide, the boundary's number of atoms and its repeat, at the crystal's composition. r²SCAN relaxed the lowest candidates, and this is the lowest of those that ended soundly, or the simplest that ties with it."}, "in_the_perfect_crystal": [{"defect": "the Al vacancy", "searched": {"PET-MAD": {"starts": 5, "forms": 1, "paths": 1}, "r²SCAN": {"forms": 1, "paths": 1}}, "forms": [{"form": "A", "emptiest_Al_site_before_it_was_emptied": {"neighbours_A": {"Al": [2.82, 2.82, 2.82, 2.82, 2.82, 2.82, 2.82, 2.82, 2.82, 2.82, 2.82, 2.82]}, "next_atom_beyond_those_A": 3.99, "Voronoi_volume_A3": 15.9}, "nearest_atom_to_that_site_now_A": 2.78, "over_the_lowest_form_eV": {"r²SCAN": 0.0}}], "formation_energy_eV": {"r²SCAN": 0.74, "PBEsol": 0.76, "RPBE": 0.65}, "main_hops": [{"hop": 1, "between_forms": ["A", "A"], "atoms_that_move_A": [["Al", 2.74]], "Al_at_the_top": {"neighbours_A": {"Al": [2.58, 2.59, 2.59, 2.59, 3.06, 3.06, 3.06, 3.06]}, "next_atom_beyond_those_A": 3.7, "Voronoi_volume_A3": 19.9}, "top_over_its_two_ends_eV": {"r²SCAN": [0.77, 0.77]}, "top_over_the_lowest_form_eV": {"r²SCAN": 0.77}}], "lowest_route_in_any_direction": {"hops_in_a_repeat": 1, "repeat_A": 2.83, "highest_hop": 1, "migration_barrier_eV": {"r²SCAN": 0.77, "PBEsol": 0.63, "RPBE": 0.6}}}, {"defect": "the Al interstitial", "searched": {"PET-MAD": {"starts": 32, "forms": 1, "paths": 62}, "r²SCAN": {"forms": 1, "paths": 1, "further_tops_looked_at": 1}}, "forms": [{"form": "A", "Al_atom_farthest_off_a_site": {"neighbours_A": {"Al": [2.35, 2.48, 2.49, 2.49, 2.49, 2.78, 2.93, 2.93, 2.94, 2.95]}, "next_atom_beyond_those_A": 4.03, "Voronoi_volume_A3": 14.0, "from_the_nearest_Al_site_A": 1.18}, "host_atoms_well_off_their_sites": 2, "over_the_lowest_form_eV": {"r²SCAN": 0.0}}], "formation_energy_eV": {"r²SCAN": 3.59, "PBEsol": 3.03, "RPBE": 2.84}, "main_hops": [{"hop": 1, "between_forms": ["A", "A"], "atoms_that_move_A": [["Al", 1.16], ["Al", 0.9], ["Al", 0.9]], "Al_at_the_top": {"neighbours_A": {"Al": [2.39, 2.39, 2.47, 2.47, 2.58, 2.58, 2.87, 2.88]}, "next_atom_beyond_those_A": 3.49, "Voronoi_volume_A3": 14.0}, "top_over_its_two_ends_eV": {"r²SCAN": [0.14, 0.14]}, "top_over_the_lowest_form_eV": {"r²SCAN": 0.14}}], "lowest_route_in_any_direction": {"hops_in_a_repeat": 2, "repeat_A": 3.99, "highest_hop": 1, "migration_barrier_eV": {"r²SCAN": 0.14, "PBEsol": 0.11, "RPBE": 0.11}}}], "at_the_boundary": [{"defect": "the Al vacancy", "searched": {"PET-MAD": {"starts": 43, "forms": 12, "paths": 42}, "r²SCAN": {"forms": 9, "paths": 7, "further_tops_looked_at": 2}}, "forms": [{"form": "A", "emptiest_Al_site_before_it_was_emptied": {"height_A": 1.31, "neighbours_A": {"Al": [2.62, 2.75, 2.75, 2.77, 2.77, 2.82, 2.82, 2.87, 2.88, 2.88, 2.93]}, "next_atom_beyond_those_A": 3.81, "Voronoi_volume_A3": 16.3}, "nearest_atom_to_that_site_now_A": 2.38, "over_the_lowest_form_eV": {"r²SCAN": 0.0}}, {"form": "B", "emptiest_Al_site_before_it_was_emptied": {"height_A": 0.0, "neighbours_A": {"Al": [2.69, 2.69, 2.69, 2.69, 2.82, 2.82, 2.88, 2.88, 2.88, 2.88, 3.05, 3.05]}, "next_atom_beyond_those_A": 3.87, "Voronoi_volume_A3": 16.0}, "nearest_atom_to_that_site_now_A": 2.58, "over_the_lowest_form_eV": {"r²SCAN": 0.04}}, {"form": "C", "emptiest_Al_site_before_it_was_emptied": {"height_A": 2.21, "neighbours_A": {"Al": [2.69, 2.69, 2.7, 2.76, 2.76, 2.82, 2.82, 2.84, 2.84, 2.87, 3.06]}, "next_atom_beyond_those_A": 3.91, "Voronoi_volume_A3": 16.3}, "nearest_atom_to_that_site_now_A": 2.55, "over_the_lowest_form_eV": {"r²SCAN": 0.08}}, {"form": "D", "emptiest_Al_site_before_it_was_emptied": {"height_A": 3.58, "neighbours_A": {"Al": [2.75, 2.75, 2.79, 2.79, 2.8, 2.8, 2.82, 2.82, 2.83, 2.84, 2.84, 2.98]}, "next_atom_beyond_those_A": 3.87, "Voronoi_volume_A3": 15.8}, "nearest_atom_to_that_site_now_A": 2.64, "over_the_lowest_form_eV": {"r²SCAN": 0.12}}, {"form": "E", "emptiest_Al_site_before_it_was_emptied": {"height_A": 4.49, "neighbours_A": {"Al": [2.75, 2.76, 2.76, 2.81, 2.81, 2.82, 2.82, 2.83, 2.84, 2.84, 2.9, 2.9]}, "next_atom_beyond_those_A": 3.95, "Voronoi_volume_A3": 15.9}, "nearest_atom_to_that_site_now_A": 2.67, "over_the_lowest_form_eV": {"r²SCAN": 0.13}}, {"form": "F", "emptiest_Al_site_before_it_was_emptied": {"height_A": 1.38, "neighbours_A": {"Al": [2.77, 2.8, 2.8, 2.82, 2.82, 2.89, 2.93, 2.93, 2.94, 2.94, 3.08, 3.08]}, "next_atom_beyond_those_A": 3.95, "Voronoi_volume_A3": 17.1}, "nearest_atom_to_that_site_now_A": 2.63, "over_the_lowest_form_eV": {"r²SCAN": 0.19}}, {"form": "G", "emptiest_Al_site_before_it_was_emptied": {"height_A": 2.45, "neighbours_A": {"Al": [2.77, 2.77, 2.78, 2.78, 2.82, 2.82, 2.88, 2.88, 2.88, 2.88, 2.89, 2.98]}, "next_atom_beyond_those_A": 4.0, "Voronoi_volume_A3": 16.3}, "nearest_atom_to_that_site_now_A": 2.66, "over_the_lowest_form_eV": {"r²SCAN": 0.21}}, {"form": "H", "emptiest_Al_site_before_it_was_emptied": {"height_A": 3.85, "neighbours_A": {"Al": [2.78, 2.78, 2.78, 2.82, 2.82, 2.83, 2.83, 2.85, 2.86, 2.86, 2.94, 2.94]}, "next_atom_beyond_those_A": 3.97, "Voronoi_volume_A3": 16.2}, "nearest_atom_to_that_site_now_A": 2.71, "over_the_lowest_form_eV": {"r²SCAN": 0.22}}, {"form": "I", "emptiest_Al_site_before_it_was_emptied": {"height_A": 2.91, "neighbours_A": {"Al": [2.7, 2.78, 2.8, 2.8, 2.82, 2.82, 2.86, 2.86, 2.9, 2.9, 2.95]}, "next_atom_beyond_those_A": 3.91, "Voronoi_volume_A3": 16.9}, "nearest_atom_to_that_site_now_A": 2.54, "over_the_lowest_form_eV": {"r²SCAN": 0.23}}], "formation_energy_eV": {"r²SCAN": 0.55, "PBEsol": 0.61, "RPBE": 0.51}, "main_hops": [{"hop": 1, "between_forms": ["A", "A"], "atoms_that_move_A": [["Al", 2.8]], "Al_at_the_top": {"height_A": 1.02, "neighbours_A": {"Al": [2.61, 2.64, 2.65, 2.66, 2.75, 3.03, 3.05, 3.21, 3.23]}, "next_atom_beyond_those_A": 3.7, "Voronoi_volume_A3": 19.7}, "top_over_its_two_ends_eV": {"r²SCAN": [0.31, 0.31]}, "top_over_the_lowest_form_eV": {"r²SCAN": 0.31}}, {"hop": 2, "between_forms": ["A", "G"], "atoms_that_move_A": [["Al", 2.59]], "Al_at_the_top": {"height_A": 1.78, "neighbours_A": {"Al": [2.59, 2.59, 2.65, 2.67, 3.0, 3.05, 3.07, 3.19]}, "next_atom_beyond_those_A": 3.59, "Voronoi_volume_A3": 20.1}, "top_over_its_two_ends_eV": {"r²SCAN": [0.65, 0.44]}, "top_over_the_lowest_form_eV": {"r²SCAN": 0.65}}, {"hop": 3, "between_forms": ["A", "B"], "atoms_that_move_A": [["Al", 2.86]], "Al_at_the_top": {"height_A": 0.74, "neighbours_A": {"Al": [2.55, 2.57, 2.57, 2.73, 2.79, 2.84, 2.88]}, "next_atom_beyond_those_A": 3.43, "Voronoi_volume_A3": 19.4}, "top_over_its_two_ends_eV": {"r²SCAN": [0.65, 0.61]}, "top_over_the_lowest_form_eV": {"r²SCAN": 0.65}}, {"hop": 4, "between_forms": ["I", "F"], "atoms_that_move_A": [["Al", 2.71]], "Al_at_the_top": {"height_A": 1.86, "neighbours_A": {"Al": [2.59, 2.66, 2.68, 2.8, 2.92, 2.93]}, "next_atom_beyond_those_A": 3.28, "Voronoi_volume_A3": 20.8, "Bader_charge_e": -0.17}, "top_over_its_two_ends_eV": {"r²SCAN": [0.44, 0.48]}, "top_over_the_lowest_form_eV": {"r²SCAN": 0.67}}, {"hop": 5, "between_forms": ["G", "F"], "atoms_that_move_A": [["Al", 2.83]], "Al_at_the_top": {"height_A": 1.87, "neighbours_A": {"Al": [2.63, 2.63, 2.63, 2.63]}, "next_atom_beyond_those_A": 3.05, "Voronoi_volume_A3": 20.2, "Bader_charge_e": -0.34}, "top_over_its_two_ends_eV": {"r²SCAN": [0.52, 0.54]}, "top_over_the_lowest_form_eV": {"r²SCAN": 0.73}}], "lowest_route_along_[1-10]": {"hops_in_a_repeat": 1, "repeat_A": {"[1-10]": 2.82, "[22-1]": 0.0}, "highest_hop": 1, "migration_barrier_eV": {"r²SCAN": 0.31, "PBEsol": 0.25, "RPBE": 0.23}}, "lowest_route_along_[22-1]": {"hops_in_a_repeat": 6, "repeat_A": {"[1-10]": 5.65, "[22-1]": 11.98}, "highest_hop": 5, "migration_barrier_eV": {"r²SCAN": 0.73, "PBEsol": 0.6, "RPBE": 0.56}}}, {"defect": "the Al interstitial", "searched": {"PET-MAD": {"starts": 111, "forms": 7, "paths": 48}, "r²SCAN": {"forms": 6, "paths": 3}}, "forms": [{"form": "A", "Al_atom_farthest_off_a_site": {"height_A": 0.91, "neighbours_A": {"Al": [2.56, 2.61, 2.62, 2.72, 2.74, 2.75, 2.84, 2.89, 3.14]}, "next_atom_beyond_those_A": 3.57, "Voronoi_volume_A3": 16.7, "from_the_nearest_Al_site_A": 1.49}, "host_atoms_well_off_their_sites": 2, "over_the_lowest_form_eV": {"r²SCAN": 0.0}}, {"form": "B", "Al_atom_farthest_off_a_site": {"height_A": 0.68, "neighbours_A": {"Al": [2.6, 2.64, 2.73, 2.78, 2.81, 2.87, 2.87, 2.9, 3.01]}, "next_atom_beyond_those_A": 3.87, "Voronoi_volume_A3": 18.4, "from_the_nearest_Al_site_A": 1.51}, "host_atoms_well_off_their_sites": 4, "over_the_lowest_form_eV": {"r²SCAN": 0.13}}, {"form": "C", "Al_atom_farthest_off_a_site": {"height_A": 0.74, "neighbours_A": {"Al": [2.57, 2.62, 2.75, 2.75, 2.78, 2.83, 2.85, 2.91, 3.11]}, "next_atom_beyond_those_A": 3.86, "Voronoi_volume_A3": 18.2, "from_the_nearest_Al_site_A": 1.53}, "host_atoms_well_off_their_sites": 4, "over_the_lowest_form_eV": {"r²SCAN": 0.17}}, {"form": "D", "Al_atom_farthest_off_a_site": {"height_A": 0.0, "neighbours_A": {"Al": [2.51, 2.51, 2.52, 2.52, 2.52, 2.52, 2.65, 2.65]}, "next_atom_beyond_those_A": 3.45, "Voronoi_volume_A3": 13.9, "from_the_nearest_Al_site_A": 2.0}, "host_atoms_well_off_their_sites": 1, "over_the_lowest_form_eV": {"r²SCAN": 1.1}}, {"form": "E", "Al_atom_farthest_off_a_site": {"height_A": 1.28, "neighbours_A": {"Al": [2.52, 2.55, 2.61, 2.71, 2.75, 2.86, 2.89, 3.02, 3.1, 3.2]}, "next_atom_beyond_those_A": 3.73, "Voronoi_volume_A3": 16.7, "from_the_nearest_Al_site_A": 1.31}, "host_atoms_well_off_their_sites": 4, "over_the_lowest_form_eV": {"r²SCAN": 1.42}}], "formation_energy_eV": {"r²SCAN": 0.61, "PBEsol": 0.55, "RPBE": 0.47}, "main_hops": [{"hop": 1, "between_forms": ["A", "A"], "atoms_that_move_A": [["Al", 0.85], ["Al", 0.82]], "Al_at_the_top": {"height_A": 0.9, "neighbours_A": {"Al": [2.55, 2.61, 2.61, 2.73, 2.74, 2.76, 2.84, 2.93, 3.16]}, "next_atom_beyond_those_A": 3.5, "Voronoi_volume_A3": 16.8}, "top_over_its_two_ends_eV": {"r²SCAN": [0.0, 0.0]}, "top_over_the_lowest_form_eV": {"r²SCAN": 0.0}}, {"hop": 2, "between_forms": ["A", "D"], "atoms_that_move_A": [["Al", 2.45], ["Al", 2.35], ["Al", 2.04], ["Al", 1.11]], "Al_at_the_top": {"height_A": 0.77, "neighbours_A": {"Al": [2.51, 2.51, 2.63, 2.64, 2.66, 2.73, 2.93, 3.04, 3.09]}, "next_atom_beyond_those_A": 3.61, "Voronoi_volume_A3": 16.2}, "top_over_its_two_ends_eV": {"r²SCAN": [1.35, 0.25]}, "top_over_the_lowest_form_eV": {"r²SCAN": 1.35}}, {"hop": 3, "between_forms": ["A", "D"], "atoms_that_move_A": [["Al", 3.26], ["Al", 2.66], ["Al", 1.16]], "Al_at_the_top": {"height_A": 0.44, "neighbours_A": {"Al": [2.38, 2.45, 2.45, 2.57, 2.74, 2.93, 2.96]}, "next_atom_beyond_those_A": 3.07, "Voronoi_volume_A3": 15.5}, "top": "A saddle that converged only to 0.04 eV/Å.", "top_over_its_two_ends_eV": {"r²SCAN": [2.46, 1.37]}, "top_over_the_lowest_form_eV": {"r²SCAN": 2.46}}], "lowest_route_along_[1-10]": {"hops_in_a_repeat": 2, "repeat_A": {"[1-10]": 5.65, "[22-1]": 0.0}, "highest_hop": 1, "migration_barrier_eV": {"r²SCAN": 0.0, "PBEsol": 0.0, "RPBE": 0.0}}, "lowest_route_along_[22-1]": {"hops_in_a_repeat": 2, "repeat_A": {"[1-10]": 2.82, "[22-1]": 11.98}, "highest_hop": 3, "migration_barrier_eV": {"r²SCAN": 2.46, "PBEsol": 2.09, "RPBE": 1.99}}}], "result": {"in the perfect crystal": {"carried_in_r²SCAN_by": "the Al vacancy", "activation_energy_eV": {"r²SCAN": 1.52, "PBEsol": 1.39, "RPBE": 1.24}}, "along [1-10]": {"carried_in_r²SCAN_by": "the Al interstitial", "activation_energy_eV": {"r²SCAN": 0.61, "PBEsol": 0.55, "RPBE": 0.47}}, "along [22-1]": {"carried_in_r²SCAN_by": "the Al vacancy", "activation_energy_eV": {"r²SCAN": 1.28, "PBEsol": 1.21, "RPBE": 1.07}}, "easiest_direction_less_the_perfect_crystal_eV": {"r²SCAN": -0.9, "PBEsol": -0.84, "RPBE": -0.77}, "agreement": "The methods agree on the sign. In r²SCAN, PBEsol and RPBE the activation energy is lower along the boundary. They span 0.13 eV, or 14% of the largest.", "log10_rates": {"about": "The common logarithm of (kT/h) exp(−E/kT), per second, with that activation energy as E. The prefactor is assumed, and entropies and correlation are left out, so it may be off by a few powers of ten.", "at_100_C": {"easiest direction": {"r²SCAN": 4.7, "PBEsol": 5.5, "RPBE": 6.5, "spread": 1.8}, "perfect crystal": {"r²SCAN": -7.6, "PBEsol": -5.9, "RPBE": -3.9, "spread": 3.7}}, "at_400_C": {"easiest direction": {"r²SCAN": 8.6, "PBEsol": 9.0, "RPBE": 9.6, "spread": 1.0}, "perfect crystal": {"r²SCAN": 1.8, "PBEsol": 2.7, "RPBE": 3.9, "spread": 2.1}}}}, "structures": {"of": "the Al interstitial, at the boundary, relaxed in r²SCAN", "cell_A": [[11.2986, 0.0, 0.0], [5.6493, 11.984, 0.0], [0.0, 0.0, 29.0251]], "boundary_at_z_A": 14.51, "symbols": "Al Al Al Al Al Al Al Al Al Al Al Al Al Al Al Al Al Al Al Al Al Al Al Al Al Al Al Al Al Al Al Al Al Al Al Al Al Al Al Al Al Al Al Al Al Al Al Al Al Al Al Al Al Al Al Al Al Al Al Al Al Al Al Al Al Al Al Al Al Al Al Al Al Al Al Al Al Al Al Al Al Al Al Al Al Al Al Al Al Al Al Al Al Al Al Al Al Al Al Al Al Al Al Al Al Al Al Al Al Al Al Al Al Al Al Al Al Al Al Al Al Al Al Al Al Al Al Al Al Al Al Al Al Al Al Al Al Al Al Al Al Al Al Al Al Al Al Al Al Al Al Al Al Al Al Al Al Al Al Al Al Al Al Al Al Al Al Al Al Al Al Al Al Al Al Al Al Al Al Al Al Al Al Al Al Al Al Al Al Al Al Al Al Al Al Al Al Al Al Al Al Al Al Al Al Al Al Al Al Al Al Al Al Al Al Al Al Al Al Al Al Al Al Al Al Al Al Al Al Al Al Al Al Al Al Al Al Al Al Al Al", "lowest_form_A": [[0.0, 8.82, 0.0], [1.41, 11.52, 0.0], [1.41, 4.05, 0.0], [1.41, 6.67, 1.31], [0.0, 1.89, 1.38], [0.0, 1.89, 27.64], [1.41, 6.67, 27.72], [2.82, 8.82, 0.0], [4.24, 11.52, 0.0], [4.24, 4.05, 0.0], [4.24, 6.67, 1.31], [2.82, 1.89, 1.38], [2.82, 1.89, 27.64], [4.24, 6.67, 27.72], [5.65, 8.82, 0.0], [7.06, 11.52, 0.0], [7.06, 4.05, 0.0], [7.06, 6.67, 1.31], [5.65, 1.89, 1.38], [5.65, 1.89, 27.64], [7.06, 6.67, 27.72], [8.47, 8.82, 0.0], [9.89, 11.52, 0.0], [9.89, 4.05, 0.0], [9.89, 6.67, 1.31], [8.47, 1.89, 1.38], [8.47, 1.89, 27.64], [9.89, 6.67, 27.72], [1.41, 9.4, 2.2], [-0.0, 4.58, 2.44], [1.41, 0.01, 2.89], [-0.0, 7.34, 3.56], [1.41, 2.63, 3.84], [-0.0, 10.02, 4.47], [1.4, 5.3, 4.84], [-0.01, 0.67, 5.29], [1.4, 8.0, 5.88], [-0.02, 3.31, 6.22], [1.4, 10.66, 6.8], [-0.02, 5.99, 7.23], [1.39, 1.32, 7.64], [-0.02, 8.67, 8.23], [1.38, 3.99, 8.58], [-0.02, 11.31, 9.14], [1.39, 6.67, 9.61], [-0.04, 1.97, 9.99], [1.39, 9.32, 10.6], [-0.04, 4.64, 10.91], [-0.03, 7.34, 12.0], [1.39, 2.62, 12.26], [-0.03, 9.91, 12.98], [1.38, 5.33, 13.19], [-0.03, 3.18, 14.51], [1.16, 0.53, 14.15], [1.38, 7.96, 14.51], [1.4, 5.35, 15.83], [-0.03, 10.29, 15.79], [1.41, 2.61, 16.73], [-0.02, 7.47, 16.95], [1.39, 12.0, 17.63], [-0.01, 4.67, 18.1], [1.39, 9.37, 18.4], [-0.0, 1.99, 19.01], [1.4, 6.71, 19.39], [0.01, 11.33, 19.96], [1.4, 4.01, 20.44], [0.0, 8.68, 20.8], [1.4, 1.34, 21.37], [-0.0, 6.01, 21.8], [1.42, 10.68, 22.24], [0.0, 3.33, 22.8], [1.42, 8.02, 23.14], [0.0, 0.68, 23.73], [1.41, 5.32, 24.19], [0.0, 10.03, 24.56], [1.42, 2.64, 25.18], [0.0, 7.35, 25.46], [1.41, 0.02, 26.13], [0.0, 4.59, 26.58], [1.42, 9.4, 26.83], [4.24, 9.4, 2.2], [2.82, 4.58, 2.44], [4.24, 0.01, 2.9], [2.82, 7.34, 3.57], [4.24, 2.63, 3.84], [2.82, 10.02, 4.47], [4.23, 5.3, 4.84], [2.81, 0.67, 5.29], [4.23, 8.0, 5.89], [2.81, 3.31, 6.22], [4.22, 10.66, 6.8], [2.81, 5.99, 7.23], [4.22, 1.32, 7.64], [2.81, 8.66, 8.23], [4.22, 3.99, 8.58], [2.81, 11.31, 9.14], [4.22, 6.68, 9.63], [2.79, 1.98, 9.96], [4.21, 9.35, 10.63], [2.79, 4.67, 10.91], [4.2, 11.97, 11.56], [2.79, 7.41, 12.04], [4.18, 2.63, 12.26], [2.8, 10.09, 13.12], [4.21, 5.34, 13.2], [2.8, 3.25, 14.51], [3.43, 0.59, 15.3], [4.21, 7.96, 14.51], [4.22, 5.37, 15.84], [2.8, 10.06, 15.94], [4.24, 2.69, 16.82], [2.8, 7.42, 16.99], [4.23, 12.0, 17.42], [2.8, 4.68, 18.12], [4.22, 9.38, 18.39], [2.81, 2.0, 19.06], [4.22, 6.72, 19.4], [2.84, 11.34, 19.89], [4.22, 4.02, 20.45], [2.82, 8.7, 20.78], [4.23, 1.35, 21.4], [2.82, 6.02, 21.79], [4.24, 10.68, 22.22], [2.82, 3.33, 22.8], [4.24, 8.02, 23.14], [2.82, 0.68, 23.73], [4.24, 5.32, 24.18], [2.83, 10.03, 24.56], [4.24, 2.64, 25.19], [2.83, 7.35, 25.46], [4.24, 0.02, 26.13], [2.83, 4.59, 26.58], [4.24, 9.4, 26.83], [7.06, 9.4, 2.2], [5.65, 4.58, 2.44], [7.06, 0.01, 2.89], [5.65, 7.34, 3.57], [7.06, 2.63, 3.84], [5.64, 10.02, 4.47], [7.05, 5.3, 4.84], [5.64, 0.67, 5.29], [7.05, 8.0, 5.88], [5.64, 3.31, 6.22], [7.04, 10.66, 6.79], [5.63, 5.99, 7.24], [7.04, 1.32, 7.65], [5.63, 8.67, 8.24], [7.04, 3.99, 8.59], [5.61, 11.31, 9.15], [7.04, 6.68, 9.63], [5.62, 1.97, 9.97], [7.03, 9.35, 10.63], [5.62, 4.64, 10.92], [7.03, 11.97, 11.48], [5.62, 7.4, 12.03], [7.02, 2.58, 12.31], [5.62, 10.06, 13.07], [7.03, 5.33, 13.2], [5.62, 3.24, 14.55], [7.48, 0.62, 15.11], [7.04, 7.95, 14.51], [7.04, 5.36, 15.84], [5.63, 10.12, 15.88], [7.03, 2.69, 16.82], [5.63, 7.45, 16.98], [7.08, 11.98, 17.42], [5.64, 4.72, 18.14], [7.05, 9.37, 18.41], [5.65, 2.02, 19.09], [7.06, 6.72, 19.41], [5.65, 11.35, 19.84], [7.06, 4.02, 20.45], [5.64, 8.7, 20.79], [7.07, 1.35, 21.4], [5.65, 6.02, 21.8], [7.05, 10.68, 22.22], [5.65, 3.33, 22.8], [7.06, 8.02, 23.14], [5.65, 0.68, 23.74], [7.06, 5.32, 24.18], [5.65, 10.03, 24.55], [7.07, 2.64, 25.18], [5.65, 7.35, 25.46], [7.07, 0.02, 26.13], [5.65, 4.59, 26.58], [7.06, 9.4, 26.83], [9.89, 9.4, 2.2], [8.47, 4.58, 2.44], [9.88, 0.01, 2.9], [8.47, 7.34, 3.57], [9.88, 2.64, 3.84], [8.47, 10.02, 4.47], [9.88, 5.3, 4.84], [8.46, 0.67, 5.29], [9.88, 8.0, 5.88], [8.46, 3.31, 6.22], [9.87, 10.66, 6.79], [8.45, 5.98, 7.23], [9.86, 1.32, 7.65], [8.45, 8.66, 8.22], [9.86, 3.98, 8.58], [8.43, 11.3, 9.1], [9.85, 6.67, 9.62], [8.44, 1.96, 10.0], [9.84, 9.32, 10.59], [8.44, 4.64, 10.92], [9.79, 11.94, 11.4], [8.44, 7.42, 12.06], [9.84, 2.59, 12.29], [8.46, 10.15, 13.15], [9.85, 5.32, 13.2], [8.46, 3.24, 14.53], [9.92, 0.43, 14.39], [9.86, 7.95, 14.51], [9.88, 5.34, 15.83], [8.46, 9.97, 15.99], [9.87, 2.62, 16.74], [8.46, 7.39, 17.01], [9.93, 11.99, 17.67], [8.47, 4.68, 18.12], [9.88, 9.36, 18.42], [8.48, 2.0, 19.06], [9.89, 6.7, 19.4], [8.45, 11.34, 19.89], [9.89, 4.01, 20.44], [8.47, 8.7, 20.79], [9.89, 1.34, 21.37], [8.48, 6.02, 21.79], [9.88, 10.68, 22.24], [8.48, 3.34, 22.8], [9.89, 8.02, 23.14], [8.48, 0.68, 23.73], [9.89, 5.32, 24.19], [8.47, 10.03, 24.56], [9.89, 2.64, 25.19], [8.48, 7.35, 25.46], [9.89, 0.02, 26.13], [8.48, 4.59, 26.58], [9.89, 9.4, 26.83], [-0.24, 12.55, 13.61], [1.4, 11.93, 11.5]], "top_of_the_easiest_route_A": [[0.0, 8.82, 0.0], [1.41, 11.52, 0.0], [1.41, 4.05, 0.0], [1.41, 6.67, 1.31], [0.0, 1.89, 1.38], [0.0, 1.89, 27.64], [1.41, 6.67, 27.72], [2.82, 8.82, 0.0], [4.24, 11.52, 0.0], [4.24, 4.05, 0.0], [4.24, 6.67, 1.31], [2.82, 1.89, 1.38], [2.82, 1.89, 27.64], [4.24, 6.67, 27.72], [5.65, 8.82, 0.0], [7.06, 11.52, 0.0], [7.06, 4.05, 0.0], [7.06, 6.67, 1.31], [5.65, 1.89, 1.38], [5.65, 1.89, 27.64], [7.06, 6.67, 27.72], [8.47, 8.82, 0.0], [9.89, 11.52, 0.0], [9.89, 4.05, 0.0], [9.89, 6.67, 1.31], [8.47, 1.89, 1.38], [8.47, 1.89, 27.64], [9.89, 6.67, 27.72], [1.42, 9.4, 2.2], [0.0, 4.58, 2.44], [1.42, 0.02, 2.89], [0.0, 7.34, 3.56], [1.42, 2.64, 3.84], [0.0, 10.02, 4.47], [1.41, 5.3, 4.84], [0.0, 0.67, 5.29], [1.42, 8.0, 5.88], [0.0, 3.32, 6.22], [1.41, 10.66, 6.79], [0.0, 5.99, 7.23], [1.41, 1.33, 7.65], [-0.0, 8.67, 8.23], [1.41, 3.99, 8.59], [-0.02, 11.32, 9.14], [1.41, 6.67, 9.62], [0.0, 1.97, 9.98], [1.41, 9.32, 10.6], [-0.01, 4.64, 10.91], [-0.01, 7.35, 12.0], [1.41, 2.59, 12.29], [-0.02, 9.91, 12.98], [1.4, 5.32, 13.19], [-0.02, 3.19, 14.5], [1.36, 0.44, 14.44], [1.38, 7.94, 14.51], [1.37, 5.34, 15.83], [-0.01, 10.27, 15.79], [1.37, 2.62, 16.74], [-0.04, 7.46, 16.95], [1.32, 11.98, 17.67], [-0.04, 4.66, 18.1], [1.36, 9.35, 18.42], [-0.04, 1.98, 19.01], [1.37, 6.69, 19.4], [-0.04, 11.32, 19.95], [1.37, 4.0, 20.44], [-0.03, 8.68, 20.8], [1.38, 1.34, 21.37], [-0.02, 6.0, 21.8], [1.4, 10.67, 22.24], [-0.02, 3.33, 22.8], [1.4, 8.01, 23.14], [-0.02, 0.68, 23.73], [1.4, 5.32, 24.19], [-0.01, 10.03, 24.56], [1.41, 2.64, 25.18], [-0.0, 7.35, 25.46], [1.41, 0.02, 26.13], [-0.0, 4.59, 26.58], [1.41, 9.4, 26.83], [4.24, 9.4, 2.2], [2.83, 4.58, 2.44], [4.24, 0.02, 2.9], [2.83, 7.35, 3.56], [4.24, 2.64, 3.84], [2.83, 10.02, 4.47], [4.24, 5.3, 4.84], [2.82, 0.67, 5.3], [4.24, 8.0, 5.88], [2.82, 3.32, 6.22], [4.24, 10.66, 6.79], [2.82, 5.99, 7.23], [4.23, 1.33, 7.65], [2.83, 8.66, 8.22], [4.23, 3.99, 8.58], [2.84, 11.31, 9.09], [4.23, 6.68, 9.63], [2.82, 1.97, 10.0], [4.22, 9.35, 10.63], [2.82, 4.64, 10.92], [4.23, 11.98, 11.46], [2.81, 7.43, 12.06], [4.23, 2.58, 12.31], [2.79, 10.17, 13.16], [4.23, 5.33, 13.2], [2.79, 3.22, 14.53], [3.82, 0.61, 15.07], [4.21, 7.96, 14.51], [4.2, 5.35, 15.84], [2.8, 9.96, 16.0], [4.21, 2.68, 16.81], [2.78, 7.38, 17.02], [4.18, 11.97, 17.43], [2.78, 4.68, 18.12], [4.2, 9.36, 18.41], [2.78, 1.99, 19.05], [4.2, 6.71, 19.41], [2.81, 11.34, 19.89], [4.2, 4.01, 20.45], [2.8, 8.69, 20.79], [4.2, 1.34, 21.39], [2.8, 6.01, 21.79], [4.22, 10.68, 22.22], [2.8, 3.33, 22.8], [4.22, 8.01, 23.14], [2.8, 0.68, 23.73], [4.22, 5.32, 24.18], [2.82, 10.03, 24.56], [4.23, 2.64, 25.19], [2.82, 7.35, 25.46], [4.23, 0.02, 26.13], [2.82, 4.59, 26.58], [4.24, 9.4, 26.83], [7.07, 9.4, 2.2], [5.65, 4.58, 2.44], [7.06, 0.01, 2.89], [5.66, 7.34, 3.56], [7.07, 2.64, 3.84], [5.66, 10.02, 4.47], [7.06, 5.3, 4.84], [5.65, 0.67, 5.29], [7.06, 8.0, 5.89], [5.65, 3.32, 6.22], [7.06, 10.67, 6.8], [5.64, 6.0, 7.24], [7.06, 1.33, 7.64], [5.64, 8.67, 8.24], [7.05, 4.0, 8.58], [5.66, 11.32, 9.14], [7.05, 6.69, 9.63], [5.64, 1.98, 9.97], [7.05, 9.36, 10.63], [5.63, 4.65, 10.92], [7.06, 11.97, 11.57], [5.63, 7.4, 12.04], [7.06, 2.64, 12.25], [5.63, 10.06, 13.07], [7.04, 5.35, 13.19], [5.62, 3.24, 14.54], [7.9, 0.59, 15.32], [7.04, 7.96, 14.51], [7.02, 5.36, 15.83], [5.62, 10.12, 15.88], [7.0, 2.68, 16.81], [5.61, 7.44, 16.98], [7.02, 12.0, 17.42], [5.61, 4.72, 18.14], [7.03, 9.38, 18.39], [5.61, 2.01, 19.09], [7.04, 6.72, 19.4], [5.62, 11.34, 19.85], [7.04, 4.02, 20.45], [5.63, 8.69, 20.79], [7.04, 1.34, 21.39], [5.63, 6.01, 21.79], [7.04, 10.68, 22.22], [5.63, 3.33, 22.8], [7.05, 8.01, 23.14], [5.63, 0.68, 23.74], [7.05, 5.32, 24.18], [5.64, 10.03, 24.55], [7.06, 2.64, 25.18], [5.64, 7.35, 25.46], [7.06, 0.02, 26.13], [5.65, 4.59, 26.58], [7.06, 9.4, 26.83], [9.89, 9.4, 2.2], [8.48, 4.58, 2.44], [9.89, 0.02, 2.9], [8.48, 7.34, 3.57], [9.89, 2.64, 3.84], [8.48, 10.02, 4.47], [9.89, 5.3, 4.84], [8.48, 0.67, 5.29], [9.89, 8.0, 5.88], [8.47, 3.32, 6.22], [9.88, 10.66, 6.8], [8.47, 6.0, 7.23], [9.89, 1.33, 7.64], [8.47, 8.67, 8.23], [9.88, 3.99, 8.58], [8.46, 11.32, 9.15], [9.88, 6.68, 9.61], [8.47, 1.99, 9.95], [9.87, 9.33, 10.6], [8.46, 4.68, 10.9], [9.87, 11.94, 11.52], [8.46, 7.42, 12.05], [9.86, 2.63, 12.25], [8.46, 10.1, 13.13], [9.87, 5.33, 13.19], [8.45, 3.26, 14.5], [10.12, 0.53, 14.1], [9.86, 7.96, 14.51], [9.85, 5.34, 15.83], [8.45, 10.07, 15.95], [9.83, 2.6, 16.72], [8.44, 7.42, 16.99], [9.86, 11.99, 17.62], [8.44, 4.68, 18.11], [9.86, 9.36, 18.4], [8.45, 2.0, 19.06], [9.86, 6.7, 19.39], [8.42, 11.33, 19.88], [9.86, 4.01, 20.44], [8.45, 8.69, 20.78], [9.87, 1.34, 21.37], [8.46, 6.01, 21.79], [9.85, 10.67, 22.24], [8.46, 3.33, 22.8], [9.87, 8.01, 23.14], [8.46, 0.68, 23.73], [9.88, 5.32, 24.19], [8.46, 10.03, 24.56], [9.88, 2.64, 25.19], [8.47, 7.35, 25.46], [9.88, 0.02, 26.13], [8.47, 4.59, 26.58], [9.88, 9.4, 26.83], [0.27, 12.55, 13.62], [1.47, 11.95, 11.38]]}, "run_times": ["search for forms and paths on the learned potential PET-MAD, 2 runs (239 to 241 atoms): 604 to 4,403 s each on 16 vCPUs (AMD EPYC).", "r²SCAN relaxations of forms, paths and saddles in the DFT code, 26 runs (107 to 241 atoms): 49 to 2,968 s each on 8 vCPUs (AMD EPYC, Intel Xeon).", "search for forms and paths on the learned potential PET-MAD, 12 runs (107 to 241 atoms): 2 to 695 s each on 8 vCPUs (AMD EPYC, Intel Xeon).", "r²SCAN single point, with a search for lower electronic states, in the DFT code, 23 runs (239 to 241 atoms): 19 to 33 s each on one H100.", "PBEsol stresses of the perfect crystal, for its lattice, in the DFT code (1 atoms): 4 s on 16 vCPUs (AMD EPYC).", "PBEsol single point, with a search for lower electronic states, in the DFT code, 9 runs (239 to 241 atoms): 16 to 29 s each on one H100.", "RPBE stresses of the perfect crystal, for its lattice, in the DFT code (1 atoms): 4 s on 16 vCPUs (AMD EPYC).", "RPBE single point, with a search for lower electronic states, in the DFT code, 9 runs (239 to 241 atoms): 17 to 23 s each on one H100.", "r²SCAN single point, with a search for lower electronic states, in the DFT code, 5 runs (107 to 109 atoms): 74 to 95 s each on 8 vCPUs (AMD EPYC).", "PBEsol single point, with a search for lower electronic states, in the DFT code, 5 runs (107 to 109 atoms): 36 to 44 s each on 8 vCPUs (AMD EPYC).", "RPBE single point, with a search for lower electronic states, in the DFT code, 5 runs (107 to 109 atoms): 38 to 50 s each on 8 vCPUs (AMD EPYC)."]}